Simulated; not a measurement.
{"material": "Fm-3m Cs₂PtCl₆(100) on R-3m MgCN₂(01-12)", "family": "junctions of semiconductors and insulators", "design": {"substrate": "MgCN2", "film": "Cs2PtCl6", "fit": 1}, "method": "One abrupt interface between two stoichiometric slabs in vacuum, at 0 K, with the film strained to the substrate. Indices are on the axes of each space group's standard setting. Each crystal was relaxed beforehand in r²SCAN+rVV10 in VASP. The learned potential PET-MAD ranked its faces and endings, and with D3 chose the arrangement, and but for magnetic metals and some other magnets set the film's thinning and inner displacements and each slab's far face, which DFT holds as they are. r²SCAN+rVV10 in our DFT code (PAW, 480 eV, dipole correction) relaxed up to 6 Å on each side of the interface, and the same atoms of each slab alone, for up to three pairs of endings. The values are those of the pair with the highest work of separation less the cost of its two cuts, which is the potential's less what the bare slabs gain in DFT. Band edges are those of the unstrained bulk crystals in HSE06, plus any spin–orbit shift from r²SCAN in VASP, lined up by the atoms' potentials in each slab's middle, and followed to the interface along any field there.", "check_against_measurements": {"summary": "The valence offsets were compared with published measurements on 103 pairs, whatever face was measured, and the conduction offsets on 40, many of them derived from measured gaps. They were 0.91 and 0.93 eV off (root mean square). Half of the valence offsets were within 0.38 eV, but 19 missed by over 1 eV, and the worst by 3.9 eV. Sorted afterwards, those with a face that is said to be made neutral by a partly filled plane, or with a warning of a field, did no better than predicting no change, and those with a gap of over 6 eV were about 1.2 eV off. The work and the dipole are unchecked. About a fifth of the library was added after this comparison: most of its magnets, ordered alloys and semimetals, every crystal of over 24 atoms, and those with Pr, Nd or a noble gas.", "properties": {"valence offset": {"bar": "missed, with a mean error in a change of 0.92 eV, against a bar of 0.35 and 1.76 for predicting no change", "least_change_taken_as_resolved": "0.95 eV"}, "conduction offset": {"bar": "missed, with a mean error in a change of 0.70 eV, against a bar of 0.35 and 1.42 for predicting no change", "least_change_taken_as_resolved": "0.95 eV"}}}, "known_limit": "Our DFT code often warns that a k-mesh, which is shifted off Γ, lacks the crystal's symmetry. For 107 bulk crystals with that warning, the HSE06 gaps were within 0.1 eV of VASP's. Its effect on the slabs is untested.", "warnings": ["Nothing tests how far the two crystals would react in time, or whether this interface could be grown. Other faces, endings or oxygen contents can give very different values."], "caution": "Some of these results are doubtful; see the notes after them.", "substrate": {"formula": "MgCN2", "space_group": "R-3m", "lattice_lengths_A": [3.243, 3.243, 14.116], "face": "(01-12)", "cells_in_the_ending": 1, "outer_planes_before_relaxing": "N, MgC at 0.5 Å, N at 0.9 Å, N at 2.6 Å", "on_the_relaxed_bare_face": "each element's outermost atom lies at a depth of 0.0 Å for N, 0.3 Å for C and 0.5 Å for Mg", "hse06_gap_eV": 5.03, "r2scan_rvv10_gap_without_spin_orbit_coupling_eV": 4.21, "spin_orbit_coupling_included": false, "bare_ionisation_energy_eV": 6.16, "bare_electron_affinity_eV": 1.13}, "film": {"formula": "Cs2PtCl6", "space_group": "Fm-3m", "lattice_lengths_A": [10.153, 10.153, 10.153], "face": "(100)", "cells_in_the_ending": 1, "outer_planes_before_relaxing": "CsCl, PtCl₄ at 2.5 Å (the cut goes through a plane of Cs₂Cl₂, and leaves it partly filled, with CsCl)", "on_the_relaxed_bare_face": "each element's outermost atom lies at a depth of 0.0 Å for Cl, 0.1 Å for Cs and 2.3 Å for Pt", "note": "The lattice lengths are the unstrained crystal's, and the bare levels the strained film's.", "hse06_gap_eV": 3.15, "r2scan_rvv10_gap_without_spin_orbit_coupling_eV": 2.18, "spin_orbit_coupling_included": true, "bare_ionisation_energy_eV": 6.16, "bare_electron_affinity_eV": 3.0}, "fit": "2 cells of Cs₂PtCl₆(100) on 6 of MgCN₂(01-12), with [010] along [2-1-10], in 98.5 Å² and 240 atoms; the film is strained by −0.2% and −4.2% in the plane and +2.3% along its normal", "values": {"valence_offset_eV": -0.37, "conduction_offset_eV": -2.24, "work_of_separation_J_per_m2": 0.19, "shortest_distance_across_A": 3.08, "interface_dipole_eV": -0.37, "alignment": "staggered (type II), with the lower conduction edge in Cs₂PtCl₆ and the higher valence edge in MgCN₂"}, "standard_errors": {}, "definitions": {"valence_offset_eV": "The film's valence edge less the substrate's.", "conduction_offset_eV": "The film's conduction edge less the substrate's.", "work_of_separation_J_per_m2": "The energy to part the interface into two relaxed slabs, with the film still strained.", "shortest_distance_across_A": "The shortest distance between an atom of the substrate and one of the film.", "interface_dipole_eV": "How far joining raises the film's levels against the substrate's, from where a common vacuum level puts them."}, "search": ["the learned potential PET-MAD, with D3's dispersion, relaxed 32 placings, and has a work of separation of 0.17 J/m² for this one", "MgCN₂ ends, before relaxing and in one cell of its face, in N, MgC at 0.5 Å, N at 0.9 Å, N at 2.6 Å", "Cs₂PtCl₆ ends, before relaxing and in one cell of its face, in CsCl, PtCl₄ at 2.5 Å (the cut goes through a plane of Cs₂Cl₂, and leaves it partly filled, with CsCl)"], "other_endings": [], "bonding": "shortest distance across 3.08 Å (Cs–N, the film's atom first); contacts within 1.17 times their covalent radii and 0.7 Å of both atoms' shortest: Cs–N 3.0 per nm² at 3.08–3.30 Å, Cs–C 3.0 per nm² at 3.30–3.56 Å, Cs–Mg 1.0 per nm² at 3.87 Å", "structure": {"cell_A": [[9.729, 0.0, 0.0], [0.0, 10.128, 0.0], [0.0, 0.0, 53.76]], "symbols": "N Mg C N N Mg C N N Mg C N N Mg C N N Mg C N N Mg C N N Mg C N N Mg C N N Mg C N N Mg C N N Mg C N N Mg C N N Mg C N N Mg C N N Mg C N N Mg C N N Mg C N N Mg C N N Mg C N N Mg C N N Mg C N N Mg C N N Mg C N N Mg C N N Mg C N N Mg C N N Mg C N N Mg C N N Mg C N N Mg C N N Mg C N N Mg C N N Mg C N N Mg C N N Mg C N N Mg C N N Mg C N N Mg C N N Mg C N N Mg C N N Mg C N N Mg C N Cs Cl Pt Cl Cl Cl Cl Cl Cs Cs Cl Pt Cl Cl Cl Cl Cl Cs Cs Cl Pt Cl Cl Cl Cl Cl Cs Cs Cl Pt Cl Cl Cl Cl Cl Cs Cs Cl Pt Cl Cl Cl Cl Cl Cs Cs Cl Pt Cl Cl Cl Cl Cl Cs Cs Cl Pt Cl Cl Cl Cl Cl Cs Cs Cl Pt Cl Cl Cl Cl Cl Cs", "substrate_atoms": 168, "positions_from_the_learned_potential_A": [[1.62, 2.48, 7.15], [3.24, 3.78, 7.59], [1.62, 1.31, 7.48], [1.62, 0.13, 7.85], [3.24, 3.56, 9.72], [1.62, 4.95, 10.09], [9.73, 2.41, 10.14], [9.73, 1.26, 10.55], [1.62, 4.58, 12.27], [0.0, 0.91, 12.72], [1.62, 3.44, 12.72], [1.62, 2.3, 13.18], [3.24, 0.56, 14.88], [1.62, 1.95, 15.33], [3.24, 4.48, 15.33], [0.0, 3.34, 15.79], [1.62, 1.59, 17.49], [0.0, 2.99, 17.94], [1.62, 0.46, 17.94], [1.62, 4.38, 18.39], [3.24, 2.64, 20.12], [1.61, 4.02, 20.56], [9.73, 1.48, 20.54], [0.0, 0.34, 20.95], [1.6, 3.78, 22.82], [0.02, 0.06, 23.12], [1.61, 2.59, 23.15], [1.62, 1.42, 23.44], [1.62, 7.54, 7.15], [3.24, 8.85, 7.59], [1.62, 6.38, 7.48], [1.62, 5.2, 7.85], [3.24, 8.62, 9.72], [1.62, 10.01, 10.09], [9.73, 7.47, 10.14], [9.73, 6.33, 10.55], [1.62, 9.65, 12.27], [0.0, 5.98, 12.72], [1.62, 8.51, 12.72], [1.62, 7.37, 13.18], [3.24, 5.62, 14.88], [1.62, 7.01, 15.33], [3.24, 9.55, 15.33], [0.0, 8.41, 15.79], [1.62, 6.66, 17.49], [0.0, 8.05, 17.94], [1.62, 5.52, 17.94], [1.62, 9.45, 18.39], [3.24, 7.7, 20.11], [1.62, 9.09, 20.56], [0.0, 6.56, 20.53], [9.73, 5.42, 20.95], [1.65, 8.8, 22.79], [9.73, 5.19, 23.07], [1.64, 7.63, 23.18], [1.64, 6.47, 23.54], [4.86, 2.48, 7.15], [6.48, 3.78, 7.59], [4.86, 1.31, 7.48], [4.86, 0.13, 7.85], [6.48, 3.56, 9.72], [4.86, 4.95, 10.09], [3.24, 2.41, 10.14], [3.24, 1.26, 10.55], [4.86, 4.58, 12.27], [3.24, 0.91, 12.72], [4.86, 3.44, 12.72], [4.86, 2.3, 13.18], [6.49, 0.56, 14.88], [4.86, 1.95, 15.33], [6.49, 4.48, 15.33], [3.24, 3.34, 15.79], [4.86, 1.59, 17.49], [3.24, 2.99, 17.94], [4.86, 0.46, 17.94], [4.86, 4.38, 18.39], [6.49, 2.64, 20.12], [4.87, 4.03, 20.58], [3.25, 1.49, 20.52], [3.25, 0.35, 20.93], [4.86, 3.74, 22.82], [3.25, 0.14, 23.06], [4.87, 2.56, 23.2], [4.89, 1.4, 23.54], [4.86, 7.54, 7.15], [6.48, 8.85, 7.59], [4.86, 6.38, 7.48], [4.86, 5.2, 7.85], [6.48, 8.62, 9.72], [4.86, 10.01, 10.09], [3.24, 7.47, 10.14], [3.24, 6.33, 10.55], [4.86, 9.65, 12.27], [3.24, 5.98, 12.72], [4.86, 8.51, 12.72], [4.86, 7.37, 13.18], [6.49, 5.62, 14.88], [4.86, 7.01, 15.33], [6.49, 9.55, 15.33], [3.24, 8.41, 15.79], [4.86, 6.66, 17.49], [3.24, 8.05, 17.94], [4.86, 5.52, 17.94], [4.86, 9.45, 18.39], [6.49, 7.69, 20.12], [4.86, 9.09, 20.55], [3.24, 6.55, 20.52], [3.24, 5.4, 20.93], [4.86, 8.84, 22.8], [3.24, 5.14, 23.04], [4.85, 7.65, 23.14], [4.82, 6.49, 23.47], [8.11, 2.48, 7.15], [9.73, 3.78, 7.59], [8.11, 1.31, 7.48], [8.11, 0.13, 7.85], [9.73, 3.56, 9.72], [8.11, 4.95, 10.09], [6.48, 2.41, 10.14], [6.49, 1.26, 10.55], [8.11, 4.58, 12.27], [6.49, 0.91, 12.72], [8.11, 3.44, 12.72], [8.11, 2.3, 13.18], [9.73, 0.56, 14.88], [8.11, 1.95, 15.33], [9.73, 4.48, 15.33], [6.49, 3.34, 15.79], [8.11, 1.59, 17.49], [6.49, 2.99, 17.94], [8.11, 0.46, 17.94], [8.11, 4.38, 18.39], [9.72, 2.63, 20.13], [8.1, 4.03, 20.57], [6.49, 1.49, 20.52], [6.49, 0.34, 20.92], [8.11, 3.76, 22.82], [6.48, 0.09, 23.04], [8.11, 2.57, 23.13], [8.11, 1.4, 23.44], [8.11, 7.54, 7.15], [9.73, 8.85, 7.59], [8.11, 6.38, 7.48], [8.11, 5.2, 7.85], [9.73, 8.62, 9.72], [8.11, 10.01, 10.09], [6.48, 7.47, 10.14], [6.49, 6.33, 10.55], [8.11, 9.65, 12.27], [6.49, 5.98, 12.72], [8.11, 8.51, 12.72], [8.11, 7.37, 13.18], [9.73, 5.62, 14.88], [8.11, 7.01, 15.33], [9.73, 9.55, 15.33], [6.49, 8.41, 15.79], [8.11, 6.66, 17.49], [6.49, 8.05, 17.94], [8.11, 5.52, 17.94], [8.11, 9.45, 18.39], [0.0, 7.7, 20.11], [8.11, 9.08, 20.57], [6.49, 6.55, 20.55], [6.48, 5.41, 20.98], [8.11, 8.81, 22.83], [6.47, 5.16, 23.18], [8.11, 7.63, 23.21], [8.11, 6.47, 23.55], [3.28, 2.13, 46.54], [5.71, 9.72, 46.61], [5.71, 9.72, 44.26], [8.05, 9.7, 44.24], [3.37, 9.73, 44.24], [5.75, 1.93, 44.25], [5.67, 7.38, 44.24], [5.71, 9.72, 41.92], [8.14, 2.13, 41.64], [3.27, 2.13, 41.6], [5.71, 4.66, 41.34], [5.71, 4.66, 39.0], [3.18, 9.72, 39.0], [8.24, 9.72, 39.0], [5.71, 7.0, 39.0], [5.71, 2.32, 39.0], [5.71, 4.66, 36.66], [3.27, 2.13, 36.41], [8.14, 2.13, 36.4], [5.71, 9.73, 36.15], [5.71, 9.72, 33.81], [8.04, 9.72, 33.81], [3.37, 9.72, 33.81], [5.71, 1.93, 33.81], [5.71, 7.39, 33.81], [5.7, 9.72, 31.47], [8.14, 2.13, 31.21], [3.28, 2.12, 31.18], [5.7, 4.67, 30.88], [5.71, 4.66, 28.55], [3.18, 9.69, 28.56], [8.23, 9.73, 28.57], [5.77, 6.99, 28.56], [5.65, 2.32, 28.6], [0.84, 9.71, 26.15], [8.18, 2.2, 26.45], [8.14, 7.19, 46.54], [0.85, 4.65, 46.61], [0.85, 4.66, 44.26], [3.18, 4.64, 44.24], [8.23, 4.67, 44.24], [0.89, 6.99, 44.25], [0.8, 2.32, 44.24], [0.84, 4.66, 41.92], [3.27, 7.19, 41.64], [8.14, 7.19, 41.6], [0.84, 9.72, 41.34], [0.84, 9.72, 39.0], [8.04, 4.66, 39.0], [3.37, 4.66, 39.0], [0.84, 1.93, 39.0], [0.85, 7.39, 39.0], [0.84, 9.72, 36.66], [8.14, 7.19, 36.41], [3.27, 7.19, 36.4], [0.84, 4.66, 36.15], [0.84, 4.66, 33.81], [3.18, 4.66, 33.81], [8.24, 4.66, 33.81], [0.84, 7.0, 33.81], [0.85, 2.32, 33.81], [0.84, 4.66, 31.47], [3.27, 7.19, 31.2], [8.13, 7.2, 31.18], [0.84, 9.71, 30.86], [0.84, 9.71, 28.54], [8.05, 4.69, 28.61], [3.37, 4.64, 28.58], [0.95, 1.92, 28.58], [0.75, 7.38, 28.56], [5.68, 4.61, 26.17], [3.26, 7.15, 26.37]], "relaxed_positions_A": [[1.62, 2.48, 7.15], [3.24, 3.78, 7.59], [1.62, 1.31, 7.48], [1.62, 0.13, 7.85], [3.24, 3.56, 9.72], [1.62, 4.95, 10.09], [9.73, 2.41, 10.14], [9.73, 1.26, 10.55], [1.62, 4.58, 12.27], [0.0, 0.91, 12.72], [1.62, 3.44, 12.72], [1.62, 2.3, 13.18], [3.24, 0.56, 14.88], [1.62, 1.95, 15.33], [3.24, 4.48, 15.33], [0.0, 3.34, 15.79], [1.62, 1.59, 17.49], [0.0, 2.99, 17.94], [1.62, 0.46, 17.94], [1.62, 4.38, 18.39], [3.24, 2.65, 20.12], [1.61, 4.02, 20.56], [9.73, 1.49, 20.54], [0.0, 0.34, 20.95], [1.61, 3.79, 22.82], [0.02, 0.08, 23.09], [1.61, 2.6, 23.16], [1.62, 1.43, 23.46], [1.62, 7.54, 7.15], [3.24, 8.85, 7.59], [1.62, 6.38, 7.48], [1.62, 5.2, 7.85], [3.24, 8.62, 9.72], [1.62, 10.01, 10.09], [9.73, 7.47, 10.14], [9.73, 6.33, 10.55], [1.62, 9.65, 12.27], [0.0, 5.98, 12.72], [1.62, 8.51, 12.72], [1.62, 7.37, 13.18], [3.24, 5.62, 14.88], [1.62, 7.01, 15.33], [3.24, 9.55, 15.33], [0.0, 8.41, 15.79], [1.62, 6.66, 17.49], [0.0, 8.05, 17.94], [1.62, 5.52, 17.94], [1.62, 9.45, 18.39], [3.24, 7.71, 20.12], [1.63, 9.09, 20.57], [0.0, 6.56, 20.53], [9.73, 5.42, 20.95], [1.64, 8.82, 22.82], [9.73, 5.21, 23.06], [1.64, 7.64, 23.2], [1.64, 6.48, 23.56], [4.86, 2.48, 7.15], [6.48, 3.78, 7.59], [4.86, 1.31, 7.48], [4.86, 0.13, 7.85], [6.48, 3.56, 9.72], [4.86, 4.95, 10.09], [3.24, 2.41, 10.14], [3.24, 1.26, 10.55], [4.86, 4.58, 12.27], [3.24, 0.91, 12.72], [4.86, 3.44, 12.72], [4.86, 2.3, 13.18], [6.49, 0.56, 14.88], [4.86, 1.95, 15.33], [6.49, 4.48, 15.33], [3.24, 3.34, 15.79], [4.86, 1.59, 17.49], [3.24, 2.99, 17.94], [4.86, 0.46, 17.94], [4.86, 4.38, 18.39], [6.49, 2.65, 20.13], [4.87, 4.03, 20.58], [3.25, 1.5, 20.53], [3.25, 0.35, 20.94], [4.86, 3.76, 22.83], [3.25, 0.15, 23.07], [4.88, 2.58, 23.21], [4.89, 1.42, 23.55], [4.86, 7.54, 7.15], [6.48, 8.85, 7.59], [4.86, 6.38, 7.48], [4.86, 5.2, 7.85], [6.48, 8.62, 9.72], [4.86, 10.01, 10.09], [3.24, 7.47, 10.14], [3.24, 6.33, 10.55], [4.86, 9.65, 12.27], [3.24, 5.98, 12.72], [4.86, 8.51, 12.72], [4.86, 7.37, 13.18], [6.49, 5.62, 14.88], [4.86, 7.01, 15.33], [6.49, 9.55, 15.33], [3.24, 8.41, 15.79], [4.86, 6.66, 17.49], [3.24, 8.05, 17.94], [4.86, 5.52, 17.94], [4.86, 9.45, 18.39], [6.49, 7.7, 20.13], [4.86, 9.09, 20.56], [3.24, 6.56, 20.53], [3.24, 5.41, 20.93], [4.86, 8.85, 22.82], [3.24, 5.15, 23.03], [4.85, 7.66, 23.16], [4.82, 6.49, 23.49], [8.11, 2.48, 7.15], [9.73, 3.78, 7.59], [8.11, 1.31, 7.48], [8.11, 0.13, 7.85], [9.73, 3.56, 9.72], [8.11, 4.95, 10.09], [6.48, 2.41, 10.14], [6.49, 1.26, 10.55], [8.11, 4.58, 12.27], [6.49, 0.91, 12.72], [8.11, 3.44, 12.72], [8.11, 2.3, 13.18], [9.73, 0.56, 14.88], [8.11, 1.95, 15.33], [9.73, 4.48, 15.33], [6.49, 3.34, 15.79], [8.11, 1.59, 17.49], [6.49, 2.99, 17.94], [8.11, 0.46, 17.94], [8.11, 4.38, 18.39], [9.72, 2.64, 20.13], [8.1, 4.03, 20.57], [6.49, 1.5, 20.52], [6.48, 0.34, 20.92], [8.11, 3.78, 22.84], [6.49, 0.11, 23.03], [8.11, 2.58, 23.14], [8.11, 1.41, 23.45], [8.11, 7.54, 7.15], [9.73, 8.85, 7.59], [8.11, 6.38, 7.48], [8.11, 5.2, 7.85], [9.73, 8.62, 9.72], [8.11, 10.01, 10.09], [6.48, 7.47, 10.14], [6.49, 6.33, 10.55], [8.11, 9.65, 12.27], [6.49, 5.98, 12.72], [8.11, 8.51, 12.72], [8.11, 7.37, 13.18], [9.73, 5.62, 14.88], [8.11, 7.01, 15.33], [9.73, 9.55, 15.33], [6.49, 8.41, 15.79], [8.11, 6.66, 17.49], [6.49, 8.05, 17.94], [8.11, 5.52, 17.94], [8.11, 9.45, 18.39], [0.0, 7.71, 20.12], [8.11, 9.08, 20.57], [6.49, 6.56, 20.55], [6.48, 5.41, 20.98], [8.1, 8.83, 22.83], [6.47, 5.18, 23.15], [8.11, 7.65, 23.2], [8.11, 6.48, 23.54], [3.27, 2.13, 46.5], [5.71, 9.72, 46.57], [5.71, 9.72, 44.22], [8.05, 9.7, 44.2], [3.37, 9.73, 44.2], [5.75, 1.93, 44.21], [5.67, 7.38, 44.21], [5.71, 9.73, 41.88], [8.14, 2.13, 41.6], [3.27, 2.13, 41.56], [5.71, 4.66, 41.3], [5.71, 4.66, 38.96], [3.18, 9.72, 38.96], [8.24, 9.72, 38.96], [5.7, 7.0, 38.96], [5.71, 2.33, 38.96], [5.71, 4.66, 36.62], [3.27, 2.13, 36.37], [8.14, 2.13, 36.36], [5.71, 9.73, 36.11], [5.71, 9.73, 33.77], [8.04, 9.72, 33.77], [3.37, 9.72, 33.77], [5.7, 1.94, 33.77], [5.71, 7.39, 33.77], [5.7, 9.73, 31.44], [8.14, 2.13, 31.18], [3.28, 2.13, 31.17], [5.7, 4.67, 30.9], [5.71, 4.66, 28.57], [3.18, 9.7, 28.58], [8.23, 9.74, 28.58], [5.76, 6.99, 28.57], [5.66, 2.32, 28.61], [0.85, 9.72, 26.19], [8.18, 2.2, 26.42], [8.14, 7.19, 46.5], [0.84, 4.66, 46.57], [0.84, 4.66, 44.22], [3.18, 4.64, 44.2], [8.23, 4.67, 44.2], [0.89, 7.0, 44.21], [0.8, 2.32, 44.21], [0.84, 4.66, 41.88], [3.27, 7.19, 41.6], [8.14, 7.19, 41.56], [0.84, 9.73, 41.3], [0.84, 9.73, 38.96], [8.04, 4.66, 38.96], [3.37, 4.66, 38.96], [0.84, 1.94, 38.96], [0.84, 7.39, 38.96], [0.84, 9.73, 36.62], [8.14, 7.2, 36.37], [3.27, 7.2, 36.36], [0.84, 4.66, 36.11], [0.84, 4.66, 33.77], [3.18, 4.66, 33.77], [8.24, 4.66, 33.77], [0.84, 7.0, 33.77], [0.84, 2.33, 33.77], [0.84, 4.66, 31.44], [3.27, 7.19, 31.17], [8.13, 7.2, 31.16], [0.84, 9.71, 30.89], [0.84, 9.72, 28.56], [8.04, 4.68, 28.62], [3.37, 4.67, 28.58], [0.93, 1.92, 28.6], [0.77, 7.38, 28.57], [5.68, 4.62, 26.21], [3.28, 7.21, 26.32]], "largest_force_eV_per_A": 0.076}, "notes_on_the_results": {"warnings": ["Cs₂PtCl₆'s bare levels, and so the dipole, are those of its partly filled plane, and may be far from a real surface's. So may the line-up, where the crystals hardly bond."]}, "run_times": ["structure search with the learned potential PET-MAD and D3 (240 atoms): 1,024 s on 16 vCPUs (AMD EPYC).", "r²SCAN+rVV10 potentials and edges of a bulk crystal in our DFT code, 2 runs (4 to 9 atoms): 4 to 8 s each on 16 vCPUs (AMD EPYC).", "HSE06 band edges of a bulk crystal in our DFT code, 2 runs (4 to 9 atoms): 6 to 10 s each on 16 vCPUs (AMD EPYC).", "r²SCAN+rVV10 relaxation of a slab in our DFT code, 3 runs (72 to 240 atoms): 78 to 422 s each on 16 vCPUs (Intel Xeon).", "r²SCAN+rVV10 single point of a slab in our DFT code, 3 runs (72 to 240 atoms): 30 to 233 s each on 16 vCPUs (AMD EPYC, Intel Xeon)."]}